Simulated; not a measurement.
{"formula": "Fr3PdF5", "space_group": "P4/mbm", "property": "relaxed structure and formation energy", "method": {"name": "r²SCAN", "program": "dft", "known_error": "On oxides and halides in our tests, it missed measured formation enthalpies by 0.07 eV per atom and volumes by 1% on average."}, "notes": ["A learned potential took the relaxation's first steps, and DFT finished it. No distortion of lower symmetry was looked for, except any that an order of spins or orbitals brings, so the crystal may be unstable against one.", "The values with spin–orbit coupling rest on a further run, with no atom moved. All the others leave it out.", "The hull is built from a list of measured and predicted phases of these elements, in the same method. Most of those were relaxed by a learned potential and then loosely by DFT, which in a few left the potential's cell as it was.", "A label such as Fr1 counts that element's sites, in the structure's order.", "Our list of phases has no other structure of this formula, so none was compared.", "Nearly all the compounds of Fr from which the hull is built are copies of like elements' compounds, so a missing competing phase is likelier than usual.", "Francium has no stable isotope, so this crystal is radioactive.", "In our tests on compounds of Rh, Ir, Pd, Pt or Au with oxygen or a halogen, the gap in r²SCAN was typically 30 to 50% narrower than HSE06's, which may itself be too wide.", "With spin–orbit coupling a gap in r²SCAN is usually too narrow, so it needn't be nearer the real one than the gap without."], "structure": {"cell": {"a": 8.075, "c": 6.746}, "sites": [["Fr", "2a", 0, 0, 0], ["Fr", "4h", 0.1779, 0.6779, 0.5], ["Pd", "2d", 0, 0.5, 0], ["F", "2b", 0, 0, 0.5], ["F", "8k", 0.3757, 0.8757, 0.2019]], "relaxed_in": "r²SCAN", "before_relaxation": {"source": "a guess, made by putting other elements into another crystal's structure, with its cell estimated from like compounds, by learned potentials and a fit to DFT's volumes", "space_group": "P4/mbm", "cell": {"a": 8.04, "c": 6.785}, "sites": [["Fr", "2a", 0, 0, 0], ["Fr", "4h", 0.1749, 0.6749, 0.5], ["Pd", "2d", 0, 0.5, 0], ["F", "2b", 0, 0, 0.5], ["F", "8k", 0.372, 0.872, 0.2042]]}}, "values": {"formation_energy_eV_per_atom": -2.432, "energy_above_hull_meV_per_atom": 0, "band_gap_eV": 2.76, "gap_is_direct": false, "least_direct_gap_eV": 2.78, "density_g_per_cm3": 6.57, "volume_Å3_per_atom": 24.44, "magnetic_order": "none", "formation_energy_with_spin_orbit_eV_per_atom": -2.434, "band_gap_with_spin_orbit_eV": 2.65, "least_direct_gap_with_spin_orbit_eV": 2.65, "dimensions_of_bonding": 3, "is_polar": false, "nearest_neighbours_Å": {"Pd–F": 1.97, "Fr–F": 2.97}, "neighbours": {"Fr1": "10 F (2 at 3.37 and 8 at 3.47 Å)", "Fr2": "8 F (2 at 2.97, 2 at 3.02 and 4 at 3.19 Å)", "Pd": "4 F at 1.97 Å [PdF₄ square]", "F1": "6 Fr (4 at 2.97 and 2 at 3.37 Å)", "F2": "1 Pd at 1.97 Å and 5 Fr (1 at 3.02, 2 at 3.19 and 2 at 3.47 Å)"}, "shortest_distances_of_other_pairs_Å": {"Fr–Pd": 3.94}, "lowest_mixture_of_other_formulas": [{"formula": "Fr2PdF4", "space_group": "P4/mmm", "share_of_atoms": 0.778, "formation_energy_eV_per_atom": -2.331, "structure_is_by_analogy": true}, {"formula": "FrF", "space_group": "Fm-3m", "share_of_atoms": 0.222, "formation_energy_eV_per_atom": -2.761, "structure_is_by_analogy": true}], "energy_above_that_mixture_meV_per_atom": -5}, "notes_on_the_results": {"notes": ["The formation energy is relative to bcc Fr (a calculated form, as the solid has never been made), fcc Pd (ferromagnetic in r²SCAN, unlike the real metal; the moments lower that metal by about 10 meV per Pd atom) and F₂ molecules.", "The relaxed crystal is itself among the listed phases, one built by analogy with a form of Cs₃PdF₅.", "No moments survive from a start with parallel spins.", "The band gap is indirect, from Γ to R. The least direct gap lies at Γ."]}, "run_times": {"relaxation_and_ground_state": ["The learned potential PET-MAD, first guess at the structure, which DFT may not use (18 atoms): 14 s on 4 vCPUs (AMD EPYC).", "r²SCAN single point, 3 runs (18 atoms): from 26 s (3×3×3 k-mesh) to 1.7 min (24 k-points, spin-polarised) on 4 vCPUs (Intel Xeon), summing to 3.0 min.", "r²SCAN relaxation (18 atoms, 24 k-points, 7 steps): 2.6 min on 4 vCPUs (Intel Xeon).", "r²SCAN single point with band energies (18 atoms, 24 k-points, bands at 53 k-points): 36 s on 16 vCPUs (Intel Xeon).", "r²SCAN single point with band energies (18 atoms, 24 k-points, bands at 17 k-points): 50 s on 4 vCPUs (Intel Xeon).", "r²SCAN+SOC single point with band energies, 2 runs (18 atoms, 3×3×3 k-mesh): 2.5 min (bands at 12 k-points) and 18 min (with a search for the band edges over many further k-points) on 16 vCPUs (Intel Xeon).", "Together these used 6.2 vCPU-hours."]}}